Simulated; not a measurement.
{"formula": "Sr5VN5", "space_group": "Pbcm", "property": "Bader charges", "method": {"name": "r²SCAN, with Bader's analysis of the density", "program": "our DFT code", "known_error": "In our tests on over 100 crystals, our DFT code's and VASP's mean charges of an element differed by 0.01 e in the median, and by about 0.3 e at most, in perchlorates, where our DFT code's match a calculation with all the electrons."}, "notes": ["Sites are numbered by element in the order of the structure's list, and are given only where an element's atoms differ by 0.05 e or more.", "A Bader charge is not an oxidation state: in a salt it's usually smaller, and in an alloy it also counts how the atoms share the space.", "Our own script averages the atoms' charges, and gives any maximum of the density on a bond between two like atoms of a non-metal or metalloid to those atoms.", "The remaining notes are on the crystal's structure and ground state.", "The gap in r²SCAN is typically 20 to 30% too narrow, by our tests."], "structure": {"cell": {"a": 6.363, "b": 17.513, "c": 7.157}, "sites": [["Sr", "4c", 0.0497, 0.25, 0], ["Sr", "4d", 0.1906, 0.0805, 0.25], ["Sr", "4d", 0.4897, 0.7365, 0.25], ["Sr", "8e", 0.2812, 0.5716, 0.009], ["V", "4d", 0.2965, 0.4076, 0.25], ["N", "4d", 0.0342, 0.451, 0.25], ["N", "4d", 0.1362, 0.6759, 0.25], ["N", "4d", 0.4841, 0.4852, 0.25], ["N", "8e", 0.3598, 0.1511, 0.5408]], "relaxed_in": "r²SCAN", "starting_structure": "a guess, made by putting other elements into another crystal's structure, and relaxing or resizing it with learned potentials"}, "values": {"mean_charges_e": {"Sr": 1.42, "V": 1.88, "N": -1.79}, "charges_of_unlike_sites_e": {"Sr1": 1.37, "Sr2": 1.43, "Sr3": 1.4, "Sr4": 1.44, "N1": -1.75, "N2": -2.0, "N3": -1.69, "N4": -1.76}, "mean_basin_volumes_Å3": {"Sr": 18.6, "V": 8.4, "N": 19.6}}, "ground_state": {"method": "r²SCAN", "program": "our DFT code", "energy_above_hull_meV_per_atom": 0, "magnetic_order": "none"}, "run_times": {"this_property": ["Our DFT code, r²SCAN single point with Bader charges (44 atoms, 60 k-points): 30 s on 16 vCPUs (AMD EPYC)."]}}